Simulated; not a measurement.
{"material": "P6/mmm ThNi₂(10-11) on Pnnm RuAs₂(010)", "family": "metals on semiconductors and insulators", "design": {"substrate": "RuAs2", "film": "ThNi2", "fit": 1}, "method": "One abrupt interface between two stoichiometric slabs in vacuum, at 0 K, with the film strained to the substrate. Indices are on the axes of each space group's standard setting. Each crystal was relaxed beforehand in r²SCAN+rVV10 in VASP. The learned potential PET-MAD ranked its faces and endings, and with D3 chose the arrangement, and but for magnetic metals and some other magnets set the film's thinning and inner displacements and each slab's far face, which DFT holds as they are. r²SCAN+rVV10 in our DFT code (PAW, 480 eV, dipole correction) relaxed up to 6 Å on each side of the interface, and the same atoms of each slab alone, for up to three pairs of endings. The values are those of the pair with the highest work of separation less the cost of its two cuts, which is the potential's less what the bare slabs gain in DFT. Band edges are those of the unstrained bulk crystals in HSE06, plus any spin–orbit shift from r²SCAN in VASP, lined up by the atoms' potentials in each slab's middle, and followed to the interface along any field there.", "check_against_measurements": {"summary": "The barriers were compared with published measurements on 249 pairs, whatever face was measured and with a pair's two barriers related by its measured gap, and were 0.45 eV off for electrons and 0.53 for holes (root mean square), with the largest misses on wide gaps. Their differences between two substrates under one metal beat predicting none, though for electrons only narrowly without the gaps of over 5 eV, but those between two metals on one substrate didn't: they were 0.44 eV off against 0.38, though 70% of those measured at 0.2 eV or more had the right sign. The works were compared with those of 62 pairs, mostly from liquid drops on ceramics or glass and then raised by 28% (the median by which the solid metals' calculated surface energies exceed their liquids' measured surface tensions), and were 0.76 J/m² too high on average, most of all on nitrides, SiC and diamond, and their differences were worse than predicting none (1.04 against 0.54 J/m²). The dipole is unchecked. Where two metals' barriers were calculated to differ by 0.65 eV or more, the measured difference was typically a third of that, so a ranking of metals is the calculation's, and may not hold in real contacts. The 25 electron barriers that were calculated at 0.6 eV or less, with 1.5 eV or more for holes, were 0.5 eV too low on average. About a fifth of the library was added after this comparison: most of its magnets, ordered alloys and semimetals, every crystal of over 24 atoms, and those with Pr, Nd or a noble gas. Eleven electron barriers with those metals, seven of them Cr's, were then 0.77 eV off, or 0.43 without Cr on BN, which was 2.2 eV too low. Three more were stopped unfinished.", "properties": {"electron barrier": {"bar": "missed, with an error in a change of substrate of 0.63 eV, against a bar of 0.40 and 1.31 for predicting no change", "least_change_taken_as_resolved": "0.65 eV"}, "hole barrier": {"bar": "missed, with an error in a change of substrate of 0.80 eV, against a bar of 0.40 and 1.71 for predicting no change", "least_change_taken_as_resolved": "0.8 eV"}}, "failed": {"a barrier's change between two metals on one substrate": "an error of 0.44 eV, against a bar of 0.40 and 0.38 for predicting no change", "work of separation": "an error in a change of 1.04 J/m², against a bar of 0.45 and 0.54 for predicting no change"}}, "known_limit": "Against measurements of liquid metals on crystals with a gap, this method's works of separation did worse than predicting no change. They are those of ideal, clean faces, and can be many times the measured ones, above all on diamond, SiC and nitrides.", "warnings": ["Nothing tests how far the two crystals would react in time, or whether this interface could be grown. Other faces, endings or oxygen contents can give very different values."], "caution": "Some of these results are doubtful; see the notes after them.", "substrate": {"formula": "RuAs2", "space_group": "Pnnm", "lattice_lengths_A": [5.427, 6.193, 2.992], "face": "(010)", "cells_in_the_ending": 1, "outer_planes_before_relaxing": "As, Ru at 0.8 Å, As at 1.7 Å", "on_the_relaxed_bare_face": "each element's outermost atom lies at a depth of 0.0 Å for As and 1.0 Å for Ru", "hse06_gap_eV": 1.0, "r2scan_rvv10_gap_without_spin_orbit_coupling_eV": 0.62, "spin_orbit_coupling_included": true, "bare_ionisation_energy_eV": 5.89, "bare_electron_affinity_eV": 4.89}, "film": {"formula": "ThNi2", "space_group": "P6/mmm", "lattice_lengths_A": [4.066, 4.066, 3.759], "face": "(10-11)", "cells_in_the_ending": 1, "outer_planes_before_relaxing": "Ni, Th at 0.4 Å, Ni at 0.9 Å, Ni at 2.6 Å", "on_the_relaxed_bare_face": "each element's outermost atom lies at a depth of 0.0 Å for Th and 0.0 Å for Ni", "note": "The lattice lengths are the unstrained crystal's, and the bare levels the strained film's.", "bare_work_function_eV": 3.29}, "fit": "4 cells of ThNi₂(10-11) on 5 of RuAs₂(010), with [11-2-3] along [100], in 81.2 Å² and 180 atoms; the film is strained by −0.1% and −3.0% in the plane and +2.7% along its normal", "values": {"electron_barrier_eV": 0.03, "hole_barrier_eV": 0.97, "work_of_separation_J_per_m2": 2.38, "shortest_distance_across_A": 2.28, "interface_dipole_eV": -1.63}, "standard_errors": {"electron_barrier_eV": 0.2, "hole_barrier_eV": 0.2, "interface_dipole_eV": 0.2}, "definitions": {"electron_barrier_eV": "The substrate's conduction edge less the Fermi level.", "hole_barrier_eV": "The Fermi level less the substrate's valence edge.", "work_of_separation_J_per_m2": "The energy to part the interface into two relaxed slabs, with the film still strained.", "shortest_distance_across_A": "The shortest distance between an atom of the substrate and one of the film.", "interface_dipole_eV": "How far joining raises the film's levels against the substrate's, from where a common vacuum level puts them.", "standard_errors": "Rough allowances for tied endings, a field in a slab, charge in r²SCAN's bands or a semimetal's gap on the k-mesh. They aren't statistical, and leave out the method's own error."}, "search": ["the learned potential PET-MAD, with D3's dispersion, relaxed 32 placings, and has a work of separation of 2.69 J/m² for this one", "RuAs₂ ends, before relaxing and in one cell of its face, in As, Ru at 0.8 Å, As at 1.7 Å", "ThNi₂ ends, before relaxing and in one cell of its face, in Ni, Th at 0.4 Å, Ni at 0.9 Å, Ni at 2.6 Å"], "other_endings": [], "bonding": "shortest distance across 2.28 Å (Ni–As, the film's atom first); contacts within 1.17 times their covalent radii and 0.7 Å of both atoms' shortest: Ni–As 13.5 per nm² at 2.28–2.77 Å, Ni–Ru 7.4 per nm² at 2.68–2.99 Å, Th–As 7.4 per nm² at 2.84–3.48 Å, Th–Ru 4.9 per nm² at 2.85–3.35 Å", "structure": {"cell_A": [[0.0, 5.427, 0.0], [-14.958, 0.0, 0.0], [0.0, 0.0, 50.4]], "symbols": "As Ru As As Ru As As Ru As As Ru As As Ru As As Ru As As Ru As As Ru As As Ru As As Ru As As Ru As As Ru As As Ru As As Ru As As Ru As As Ru As As Ru As As Ru As As Ru As As Ru As As Ru As As Ru As As Ru As As Ru As As Ru As As Ru As As Ru As As Ru As As Ru As As Ru As As Ru As As Ru As As Ru As As Ru As As Ru As As Ru As As Ru As As Ru As As Ru As As Ru As Ni Th Ni Ni Th Ni Ni Th Ni Ni Th Ni Ni Th Ni Ni Th Ni Ni Th Ni Ni Th Ni Ni Th Ni Ni Th Ni Ni Th Ni Ni Th Ni Ni Th Ni Ni Th Ni Ni Th Ni Ni Th Ni Ni Th Ni Ni Th Ni Ni Th Ni Ni Th Ni", "substrate_atoms": 120, "positions_from_the_learned_potential_A": [[-11.96, 4.52, 7.43], [-10.47, 2.79, 8.37], [-11.96, 0.96, 9.08], [-10.46, 3.65, 10.55], [-11.96, 0.01, 11.36], [-10.46, 1.77, 12.19], [-11.97, 4.5, 13.62], [-10.47, 2.71, 14.45], [-11.97, 0.93, 15.28], [-10.47, 3.64, 16.72], [-11.97, 0.0, 17.55], [-10.47, 1.79, 18.37], [-11.97, 4.5, 19.82], [-10.47, 2.71, 20.64], [-11.97, 0.93, 21.47], [-10.47, 3.64, 22.91], [-11.97, 0.0, 23.74], [-10.47, 1.79, 24.57], [-11.96, 4.5, 25.98], [-10.48, 2.72, 26.85], [-11.96, 0.94, 27.62], [-10.51, 3.73, 29.09], [-12.01, 0.11, 29.92], [-10.37, 1.83, 30.81], [-8.97, 4.52, 7.43], [-7.48, 2.79, 8.37], [-8.97, 0.96, 9.08], [-7.47, 3.65, 10.55], [-8.97, 0.01, 11.36], [-7.47, 1.77, 12.19], [-8.98, 4.5, 13.62], [-7.48, 2.71, 14.45], [-8.98, 0.93, 15.28], [-7.48, 3.64, 16.72], [-8.98, 0.0, 17.55], [-7.48, 1.79, 18.37], [-8.98, 4.5, 19.82], [-7.48, 2.71, 20.64], [-8.98, 0.93, 21.47], [-7.48, 3.64, 22.91], [-8.98, 0.0, 23.74], [-7.48, 1.79, 24.57], [-8.98, 4.48, 25.99], [-7.49, 2.7, 26.84], [-8.99, 0.9, 27.63], [-7.5, 3.71, 29.04], [-8.98, 5.42, 29.87], [-7.49, 1.73, 30.63], [-5.98, 4.52, 7.43], [-4.49, 2.79, 8.37], [-5.98, 0.96, 9.08], [-4.48, 3.65, 10.55], [-5.98, 0.01, 11.36], [-4.48, 1.77, 12.19], [-5.98, 4.5, 13.62], [-4.49, 2.71, 14.45], [-5.98, 0.93, 15.28], [-4.49, 3.64, 16.72], [-5.98, 0.0, 17.55], [-4.49, 1.79, 18.37], [-5.98, 4.5, 19.82], [-4.49, 2.71, 20.64], [-5.98, 0.93, 21.47], [-4.49, 3.64, 22.91], [-5.98, 0.0, 23.74], [-4.49, 1.79, 24.57], [-5.99, 4.47, 25.98], [-4.48, 2.7, 26.84], [-5.99, 0.89, 27.62], [-4.48, 3.7, 29.04], [-5.97, 5.4, 29.89], [-4.61, 1.8, 30.61], [-2.99, 4.52, 7.43], [-1.5, 2.79, 8.37], [-2.98, 0.96, 9.08], [-1.49, 3.65, 10.55], [-2.99, 0.01, 11.36], [-1.49, 1.77, 12.19], [-2.99, 4.5, 13.62], [-1.5, 2.71, 14.45], [-2.99, 0.93, 15.28], [-1.5, 3.64, 16.72], [-2.99, 0.0, 17.55], [-1.5, 1.79, 18.37], [-2.99, 4.5, 19.82], [-1.5, 2.71, 20.64], [-2.99, 0.93, 21.47], [-1.5, 3.64, 22.91], [-2.99, 0.0, 23.74], [-1.5, 1.79, 24.57], [-3.0, 4.5, 26.01], [-1.5, 2.72, 26.84], [-3.0, 0.9, 27.69], [-1.48, 3.74, 29.07], [-3.0, 5.41, 30.01], [-1.54, 1.8, 30.65], [-14.96, 4.52, 7.43], [-13.46, 2.79, 8.37], [-14.95, 0.96, 9.08], [-13.46, 3.65, 10.55], [-14.95, 0.01, 11.36], [-13.46, 1.77, 12.19], [0.0, 4.5, 13.62], [-13.46, 2.71, 14.45], [0.0, 0.93, 15.28], [-13.46, 3.64, 16.72], [0.0, 0.0, 17.55], [-13.46, 1.79, 18.37], [0.0, 4.5, 19.82], [-13.46, 2.71, 20.64], [0.0, 0.93, 21.47], [-13.46, 3.64, 22.91], [0.0, 0.0, 23.74], [-13.46, 1.79, 24.57], [-0.02, 4.5, 25.99], [-13.46, 2.75, 26.8], [-0.0, 0.95, 27.63], [-13.46, 3.83, 28.96], [-14.95, 0.08, 29.89], [-13.47, 2.0, 30.51], [-2.21, 5.15, 42.97], [-3.37, 2.18, 42.97], [-4.48, 4.74, 42.54], [-1.45, 1.74, 40.98], [-2.53, 4.45, 40.3], [-3.58, 1.71, 39.95], [-4.26, 0.27, 38.22], [-1.59, 1.58, 37.77], [-2.67, 4.25, 37.32], [-3.48, 2.75, 35.72], [-4.51, 0.03, 35.09], [-1.85, 1.16, 34.95], [-2.36, 5.42, 32.9], [-14.77, 0.97, 32.94], [-4.53, 5.04, 32.09], [-5.95, 1.08, 42.97], [-7.11, 3.53, 42.97], [-8.22, 0.67, 42.54], [-5.19, 3.09, 40.98], [-6.27, 0.38, 40.3], [-7.32, 3.07, 39.95], [-8.0, 1.63, 38.22], [-5.33, 2.94, 37.77], [-6.41, 0.18, 37.32], [-7.06, 4.12, 35.61], [-8.12, 1.44, 35.22], [-5.62, 2.53, 34.59], [-6.12, 1.35, 32.48], [-3.33, 2.76, 32.95], [-8.57, 0.72, 32.44], [-9.69, 2.43, 42.97], [-10.85, 4.89, 42.97], [-11.96, 2.03, 42.54], [-8.93, 4.45, 40.98], [-10.01, 1.73, 40.3], [-11.06, 4.43, 39.95], [-11.74, 2.98, 38.22], [-9.07, 4.29, 37.77], [-10.15, 1.54, 37.32], [-10.87, 0.1, 35.54], [-11.95, 2.64, 35.19], [-9.2, 4.17, 34.55], [-10.02, 2.32, 33.25], [-7.14, 4.01, 32.53], [-12.14, 1.68, 32.34], [-13.43, 3.79, 42.97], [-14.59, 0.82, 42.97], [-0.74, 3.38, 42.54], [-12.67, 0.38, 40.98], [-13.75, 3.09, 40.3], [-14.8, 0.36, 39.95], [-0.52, 4.34, 38.22], [-12.81, 0.22, 37.77], [-13.89, 2.89, 37.32], [-14.5, 1.15, 35.77], [-0.65, 3.93, 35.17], [-12.98, 5.09, 34.48], [-13.77, 3.6, 32.5], [-10.98, 4.58, 32.39], [-1.08, 3.86, 31.62]], "relaxed_positions_A": [[-11.96, 4.52, 7.43], [-10.47, 2.79, 8.37], [-11.96, 0.96, 9.08], [-10.46, 3.65, 10.55], [-11.96, 0.01, 11.36], [-10.46, 1.77, 12.19], [-11.97, 4.5, 13.62], [-10.47, 2.71, 14.45], [-11.97, 0.93, 15.28], [-10.47, 3.64, 16.72], [-11.97, 0.0, 17.55], [-10.47, 1.79, 18.37], [-11.97, 4.5, 19.82], [-10.47, 2.71, 20.64], [-11.97, 0.93, 21.47], [-10.47, 3.64, 22.91], [-11.97, 0.0, 23.74], [-10.47, 1.79, 24.57], [-11.96, 4.5, 25.99], [-10.47, 2.71, 26.85], [-11.97, 0.94, 27.64], [-10.5, 3.7, 29.13], [-12.04, 0.07, 29.92], [-10.35, 1.76, 30.94], [-8.97, 4.52, 7.43], [-7.48, 2.79, 8.37], [-8.97, 0.96, 9.08], [-7.47, 3.65, 10.55], [-8.97, 0.01, 11.36], [-7.47, 1.77, 12.19], [-8.98, 4.5, 13.62], [-7.48, 2.71, 14.45], [-8.98, 0.93, 15.28], [-7.48, 3.64, 16.72], [-8.98, 0.0, 17.55], [-7.48, 1.79, 18.37], [-8.98, 4.5, 19.82], [-7.48, 2.71, 20.64], [-8.98, 0.93, 21.47], [-7.48, 3.64, 22.91], [-8.98, 0.0, 23.74], [-7.48, 1.79, 24.57], [-8.97, 4.48, 26.0], [-7.48, 2.69, 26.85], [-8.98, 0.9, 27.65], [-7.49, 3.67, 29.1], [-8.96, 5.39, 29.88], [-7.48, 1.67, 30.72], [-5.98, 4.52, 7.43], [-4.49, 2.79, 8.37], [-5.98, 0.96, 9.08], [-4.48, 3.65, 10.55], [-5.98, 0.01, 11.36], [-4.48, 1.77, 12.19], [-5.98, 4.5, 13.62], [-4.49, 2.71, 14.45], [-5.98, 0.93, 15.28], [-4.49, 3.64, 16.72], [-5.98, 0.0, 17.55], [-4.49, 1.79, 18.37], [-5.98, 4.5, 19.82], [-4.49, 2.71, 20.64], [-5.98, 0.93, 21.47], [-4.49, 3.64, 22.91], [-5.98, 0.0, 23.74], [-4.49, 1.79, 24.57], [-5.98, 4.47, 25.99], [-4.48, 2.7, 26.83], [-5.98, 0.89, 27.64], [-4.46, 3.67, 29.06], [-5.93, 5.37, 29.9], [-4.59, 1.78, 30.62], [-2.99, 4.52, 7.43], [-1.5, 2.79, 8.37], [-2.98, 0.96, 9.08], [-1.49, 3.65, 10.55], [-2.99, 0.01, 11.36], [-1.49, 1.77, 12.19], [-2.99, 4.5, 13.62], [-1.5, 2.71, 14.45], [-2.99, 0.93, 15.28], [-1.5, 3.64, 16.72], [-2.99, 0.0, 17.55], [-1.5, 1.79, 18.37], [-2.99, 4.5, 19.82], [-1.5, 2.71, 20.64], [-2.99, 0.93, 21.47], [-1.5, 3.64, 22.91], [-2.99, 0.0, 23.74], [-1.5, 1.79, 24.57], [-2.99, 4.49, 26.01], [-1.5, 2.72, 26.82], [-2.99, 0.92, 27.68], [-1.48, 3.73, 29.06], [-2.97, 5.44, 29.96], [-1.52, 1.85, 30.65], [-14.96, 4.52, 7.43], [-13.46, 2.79, 8.37], [-14.95, 0.96, 9.08], [-13.46, 3.65, 10.55], [-14.95, 0.01, 11.36], [-13.46, 1.77, 12.19], [0.0, 4.5, 13.62], [-13.46, 2.71, 14.45], [0.0, 0.93, 15.28], [-13.46, 3.64, 16.72], [0.0, 0.0, 17.55], [-13.46, 1.79, 18.37], [0.0, 4.5, 19.82], [-13.46, 2.71, 20.64], [0.0, 0.93, 21.47], [-13.46, 3.64, 22.91], [0.0, 0.0, 23.74], [-13.46, 1.79, 24.57], [-0.01, 4.5, 25.99], [-13.46, 2.74, 26.81], [0.0, 0.94, 27.64], [-13.46, 3.79, 29.0], [-14.97, 0.07, 29.89], [-13.47, 1.98, 30.59], [-2.24, 5.13, 43.11], [-3.4, 2.15, 43.11], [-4.51, 4.72, 42.68], [-1.48, 1.71, 41.12], [-2.56, 4.42, 40.44], [-3.61, 1.69, 40.08], [-4.29, 0.25, 38.36], [-1.62, 1.56, 37.91], [-2.7, 4.23, 37.46], [-3.58, 2.78, 35.83], [-4.53, 0.01, 35.21], [-1.83, 1.26, 35.14], [-2.35, 5.26, 33.27], [-14.8, 0.9, 32.98], [-4.43, 5.03, 32.17], [-5.98, 1.05, 43.11], [-7.14, 3.51, 43.11], [-8.25, 0.65, 42.68], [-5.22, 3.07, 41.12], [-6.3, 0.35, 40.44], [-7.35, 3.05, 40.08], [-8.03, 1.6, 38.36], [-5.36, 2.91, 37.91], [-6.44, 0.16, 37.46], [-7.11, 4.14, 35.7], [-8.1, 1.44, 35.28], [-5.66, 2.52, 34.61], [-6.11, 1.26, 32.58], [-3.35, 2.66, 33.03], [-8.66, 0.72, 32.47], [-9.72, 2.41, 43.11], [-10.88, 4.87, 43.11], [-11.99, 2.0, 42.68], [-8.96, 4.43, 41.12], [-10.04, 1.71, 40.44], [-11.09, 4.4, 40.08], [-11.77, 2.96, 38.36], [-9.1, 4.27, 37.91], [-10.18, 1.51, 37.46], [-10.81, 0.23, 35.54], [-12.0, 2.68, 35.29], [-9.22, 4.21, 34.54], [-10.13, 2.14, 33.53], [-7.16, 4.0, 32.55], [-12.15, 1.57, 32.41], [-13.46, 3.77, 43.11], [-14.62, 0.8, 43.11], [-0.77, 3.36, 42.68], [-12.7, 0.36, 41.12], [-13.77, 3.07, 40.44], [-14.83, 0.33, 40.08], [-0.55, 4.32, 38.36], [-12.84, 0.2, 37.91], [-13.92, 2.87, 37.46], [-14.45, 1.12, 35.85], [-0.65, 3.94, 35.31], [-12.91, 5.1, 34.51], [-13.82, 3.44, 32.75], [-11.02, 4.43, 32.36], [-1.06, 3.86, 31.8]], "largest_force_eV_per_A": 0.043}, "notes_on_the_results": {"warnings": ["The Fermi level has reached r²SCAN's own conduction band, whose carriers hold it back, so the barriers are less sure. The edges are read just behind the relaxed atoms."]}, "run_times": ["structure search with the learned potential PET-MAD and D3 (180 atoms): 275 s on 16 vCPUs (AMD EPYC).", "r²SCAN+rVV10 potentials and edges of a bulk crystal in our DFT code (6 atoms): 9 s on 16 vCPUs (AMD EPYC).", "HSE06 band edges of a bulk crystal in our DFT code (6 atoms): 8 s on 16 vCPUs (AMD EPYC).", "r²SCAN+rVV10 relaxation of a slab in our DFT code, 3 runs (60 to 180 atoms): 148 to 2,150 s each on 16 vCPUs (AMD EPYC, Intel Xeon).", "r²SCAN+rVV10 single point of a slab in our DFT code (180 atoms): 451 s on 60 vCPUs (Intel Xeon).", "r²SCAN+rVV10 single point of a slab in our DFT code, 2 runs (60 to 120 atoms): 84 to 203 s each on 16 vCPUs (AMD EPYC, Intel Xeon).", "r²SCAN+rVV10 single point of a slab in our DFT code, with no result as it stopped with an error, 2 runs: 505 to 506 s each on 16 vCPUs (AMD EPYC)."]}